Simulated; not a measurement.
{"formula": "Sc3VO7", "space_group": "C222_1", "property": "Bader charges", "method": {"name": "r²SCAN, with Bader's analysis of the density", "program": "our DFT code", "known_error": "In our tests on over 100 crystals, our DFT code's and VASP's mean charges of an element differed by 0.01 e in the median, and by about 0.3 e at most, in perchlorates, where our DFT code's match a calculation with all the electrons."}, "notes": ["Sites are numbered by element in the order of the structure's list, and are given only where an element's atoms differ by 0.05 e or more.", "A Bader charge is not an oxidation state: in a salt it's usually smaller, and in an alloy it also counts how the atoms share the space.", "Our own script averages the atoms' charges, and gives any maximum of the density on a bond between two like atoms of a non-metal or metalloid to those atoms.", "The remaining notes are on the crystal's structure and ground state.", "The gap in r²SCAN is typically 20 to 30% too narrow, by our tests."], "values": {"mean_charges_e": {"Sc": 2.12, "V": 2.4, "O": -1.25}, "charges_of_unlike_sites_e": {"O1": -1.41, "O2": -1.19, "O3": -1.35, "O4": -1.12, "O5": -1.28}, "mean_basin_volumes_Å3": {"Sc": 8.6, "V": 6.0, "O": 12.6}}, "structure": {"cell": {"a": 7.125, "b": 9.779, "c": 6.895}, "sites": [["Sc", "4a", 0.0582, 0, 0], ["Sc", "8c", 0.2294, 0.2712, 0.7621], ["V", "4a", 0.5133, 0, 0], ["O", "4b", 0, 0.1265, 0.25], ["O", "4b", 0, 0.5685, 0.25], ["O", "4b", 0, 0.8539, 0.25], ["O", "8c", 0.1711, 0.3713, 0.0558], ["O", "8c", 0.2049, 0.3735, 0.4761]], "relaxed_in": "r²SCAN", "starting_structure": "a guess, made by putting other elements into a known structure and scaling its cell"}, "ground_state": {"method": "r²SCAN", "program": "our DFT code", "energy_above_hull_meV_per_atom": 70, "magnetic_order": "none"}, "run_times": {"this_property": ["Our DFT code, r²SCAN single point with Bader charges (22 atoms, 180 k-points): 47 s on 4 vCPUs (AMD EPYC)."]}}